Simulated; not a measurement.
{"formula": "Ba2CeCu2Se5", "space_group": "C2/m", "property": "effective masses", "method": {"name": "r²SCAN+rVV10 without spin–orbit coupling or phonons, as the bare bands' conductivity masses, averaged over each edge's carriers at 300 K", "program": "The DFT code and BoltzTraP2 26.3.1"}, "notes": ["A carrier's mass is the harmonic mean over directions.", "The distance to the next band is the least at one k-point, among the states within 0.1 eV of the edge.", "Values are capped at 50 mₑ. A heavier mass is only rough, and the interpolation's noise can make it far too light.", "Coordinates of k are in the reciprocal axes of the conventional cell.", "The remaining notes are on the crystal's structure and ground state.", "r²SCAN leaves the 4f electron of trivalent Ce at the Fermi level, which can make an insulator a metal. A partly filled 4f shell has several states in r²SCAN, and a calculation can end in one that is up to 0.1 eV per atom above the lowest.", "r²SCAN+rVV10 puts Cu's and Ag's filled d levels too high, so such a compound's gap is typically 0.6 to 1.1 eV too narrow, and can close."], "caution": "Some of these results are doubtful; see the notes after them.", "values": {"electron_mass_mₑ": 21, "electron_masses_by_direction_mₑ": {"along b": 7.9, "at 15° from c": "over 50", "at 15° from the normal to the bc plane": "over 50"}, "electron_density_of_states_mass_mₑ": 23, "effective_density_of_conduction_states_at_300_K_per_cm3": 2.7e+21, "conduction_bottom_at": "zone-boundary point k = (0.5, 0.5, 0)", "distance_to_the_next_conduction_band_eV": 0.0, "hole_mass_mₑ": 1.4, "hole_masses_by_direction_mₑ": {"along b": 0.77, "at 3° from a": 1.4, "at 3° from the normal to the ab plane": 10}, "hole_density_of_states_mass_mₑ": 2.2, "effective_density_of_valence_states_at_300_K_per_cm3": 8e+19, "valence_top_at": "Γ", "distance_to_the_next_valence_band_eV": 0.0}, "structure": {"cell": {"a": 14.029, "b": 4.232, "c": 9.673, "beta": 115.76}, "sites": [["Ba", "4i", 0.176, 0, 0.6983], ["Ce", "2a", 0, 0, 0], ["Cu", "4i", 0.4482, 0, 0.7092], ["Se", "2d", 0, 0.5, 0.5], ["Se", "4i", 0.1474, 0, 0.3137], ["Se", "4i", 0.3829, 0, 0.0638]], "relaxed_in": "r²SCAN+rVV10", "starting_structure": "a guess, made by putting other elements into another crystal's structure, and relaxing or resizing it with learned potentials"}, "ground_state": {"method": "r²SCAN+rVV10", "program": "dft", "energy_above_hull_meV_per_atom": 0, "magnetic_order": "none"}, "notes_on_the_results": {"notes": ["Electrons, whose edge lies at the zone-boundary point k = (0.5, 0.5, 0): 7.86 mₑ along b, 98 at 15° from c and 290 at 15° from the normal to the bc plane, with a harmonic mean of 21.3. Their density-of-states mass, with all bands and valleys, is 22.7 mₑ. At the edge's own wavevector, the next band lies 0.02 eV higher. Among the states within 0.1 eV of the edge, that vertical distance falls to zero.", "The gap of these bands, 0.27 eV, is well under HSE06's with spin–orbit coupling, 0.91, so their edges may be other states than the real ones, or have other shapes.", "The conduction band may be cerium's 4f, which r²SCAN misplaces.", "The remaining notes are on the crystal's structure and ground state.", "Its Ce comes out tetravalent, with no moment, which is doubtful in a compound without N, O, F or Cl: in our tests Ce was trivalent in all 30 such compounds that had a gap and a measured structure, though most of their formulas ask for that. So the real crystal, if it exists, may have moments on Ce, and then a narrower gap or none, whatever the method's usual error."], "on_the_method": {"known_error": "We have no test on bands as narrow as its electrons', whose masses depend strongly on the functional, and whose real carriers often hop as small polarons."}}, "run_times": {"this_property": ["r²SCAN+rVV10 single point with band energies, 6 runs (10 atoms, 108 k-points): from 9 s (bands at 27 k-points) to 23 s (bands at 320 k-points) on 16 vCPUs (AMD EPYC), summing to 91 s.", "r²SCAN+rVV10 single point with band energies (10 atoms, 108 k-points, bands at 1 k-point): 16 s on 4 vCPUs (AMD EPYC).", "BoltzTraP2, band interpolation and Boltzmann transport (10 atoms, 10 bands, 612 irreducible k-points): 33 s on 4 vCPUs (Intel Xeon).", "Together these used 28 vCPU-minutes."]}}